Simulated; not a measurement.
{"film": "amorphous In–Ga–Zn oxide (In:Ga:Zn = 1:3:6)", "defect": "one F in place of an O", "series": "F atoms in place of O in amorphous In–Ga–Zn oxide (In:Ga:Zn = 1:3:6), from site to site", "method": "Plane-wave PAW DFT in our DFT code, at the one k-point (¼, ¼, ¼) and at the film's own fixed lattice. r²SCAN found the structures, with the middle of a smooth cutoff at 330 eV in the searches and then at 540 eV. HSE06, DD-PBE0 and HISS are single points at those structures, at 510 eV. DD-PBE0 has 1/ε∞ = 0.288 of exact exchange, by the film's calculated ε∞, and HISS is a double range-separated hybrid. An even number of electrons was relaxed without spin, and then tested for a lower magnetic state in r²SCAN, but not in the hybrids. \"HSE06, relaxed\" is no single point, but has each structure converged again in HSE06. At each charge DFT relaxed starting structures about the site. Where a first round of those gave a form of the wanted sort, with an even number of electrons, a learned potential proposed more. The lowest form of that sort was taken, which needn't be the lowest in the cell. Where hops were searched, it then settled, step by step, into any lower minimum that it reaches with its charge kept, either over less than 0.2 eV or, if that minimum is no hop away, by a way no higher than its lowest hop. The film wasn't annealed about it. At +1 it's the ion F⁻ at the chosen O's site, or within 2.5 Å of it. At −1, r²SCAN searched for a form that traps two further electrons on metals, of which one lies within 4.2 Å of that site or of the ion. Where there is none, or the level (+1/−1) lies over the conduction edge, it's a shallow donor as far as this search shows, and any such trap is at most metastable. Its starts had the ion at or beside its site, so that form and level are for an ion that has had no time to diffuse away. Parting into a neutral vacancy and a distant ion is often lower, and is estimated apart, where both were calculated. That adds the vacancy's formation energy to that of the added ion that is its cell's lowest in r²SCAN, with no interaction or barrier. Charge 0 wasn't searched, since all three traps of one electron that we tested gave it to the band in a larger cell. A hop moves the defect by over 1.5 Å, or changes which anions are bonded to each other. It keeps its charge all the way, and in r²SCAN has a barrier back of at least 0.15 eV. Ways on which the charge leaves for a band weren't aimed at, and don't count. A move of under 2.5 Å counts only if the ion both loses a metal and gains one. Changing places with an O was hardly searched. A hop may only cross the void that it's in, and leaving that can take several times as much, so the lowest doesn't show how mobile it is. Its hops were aimed at places between the film's atoms. Most leave its own site vacant, though an O may move in. Those by way of a second vacancy, which may be far lower, weren't searched. A hop's barrier is r²SCAN's highest saddle over the start, with no zero-point energy or correction for images. Where it has several, those within 0.1 eV of that one were tested too, and some lower ones, as where its prefactor is large. Its rate adds the waiting time over any of them that lengthens the wait by a quarter or more in some method. An untested one may still be the slowest. A rate is along that one way, and counts no time in any minimum but the start. A hop's end may fall further. A single hop may be undone, so these aren't the activation energies of diffusion. Climbing-image nudged elastic bands (NEBs) ran towards the likeliest neighbouring minima. A saddle was sought at each hump, and any that converged was relaxed down both sides, until saddles, or NEBs with no hump, joined the two ends, or a few rounds had run. The lowest hops found are given, with each sort of end in turn. Rates are from harmonic transition-state theory with quantum modes and no thermal expansion, times Skodje and Truhlar's tunnelling factor for a parabolic barrier. A prefactor is one saddle's rate divided by exp(−barrier/kT), so it includes the zero-point energy, which the barrier leaves out. Every method's rate has r²SCAN's prefactor, in which any other mode within 15 cm⁻¹ of zero counts as 15. The modes are the whole cell's, at the lower cutoff. Structures and charges are r²SCAN's. A way that was still unjoined after a few rounds of NEBs was dropped, unless those put it under every joined hop, in which case more were run. In, Ga and Zn count as bonded to O, F or N within 2.65, 2.35 and 2.5 Å, and to Cl within 0.35 more. Two anions are bonded within 2.1 Å, or 2.3 with Cl. A metal's count of O leaves out an added O₂. Its bond to O is broken or made if it passes that length by 0.15 Å on both sides.", "film's_making": "The film is modelled by 8 cubic, periodic and stoichiometric cells of 154 atoms, with no surface and no hydrogen of their own. A learned potential cooled each from a melt, at 10 K/ps from 1,900 to 700 K, at no pressure. r²SCAN relaxed the cells to zero pressure, though a cube keeps a shear stress of about 1 GPa, and aged them: it put a vacancy (neutral, and +2) or a proton at each O, or a hydride beside each metal atom, relaxed, undid that and relaxed again, and kept any form that was over 0.04 eV lower with no O–O or metal–metal bond. A wider search can still find lower ones. A sputtered or ALD film isn't made so, and its structure may differ.", "known_errors": "At 14 sites of seven such defects in two compositions, r²SCAN's search was repeated with about twice the starts and paths. Two, of F and Cl in an O's place, found lower starts and hadn't ended. Of the others' 14 lowest barriers, eight stayed within 0.05 eV, and six fell, by 3 to 23%, so a lower hop is often missed. Converged again in cells four times as large, in r²SCAN at the lower cutoff, 13 barriers moved by 0.06 eV (root mean square; 4% of their mean), and one of them by about 20%. Another, which moves 26 atoms, didn't converge there. At the same structures, 94 r²SCAN barriers, none of them O₂'s, differed in VASP by 0.05 eV (root mean square; 4% of their mean), and the oxide ion's by 9%. Against the RPA at the same structures, 131 barriers of F, Cl, N₂ and the oxide ion differed by 8% in r²SCAN, 4% in HSE06, 5% in DD-PBE0 and 14% in HISS (root mean squares, over their mean of 1.3 eV). These defects' prefactors weren't tested, and nor was the harmonic approximation.", "lab_check": "We know of no measured barrier or rate that is surely this defect's, so these values are unchecked.", "cell": {"atoms": "In7 Ga21 Zn42 O84", "side_Å": 12.47, "film's_density_g/cm³": 5.44}, "site": "cell 4, site 108 (InGa2Zn), an O that was chosen at random, apart from its cell's others", "charges": [{"charge": "+1", "start": {"it_is": "a fluoride ion", "its_anions": [{"atom": "F", "its_metals_(and_how_many_O_each_has)": "Ga at 1.91 Å (3 O), Zn at 2.11 Å (3 O), In at 2.43 Å (5 O)", "Bader_charge_e": -0.8}]}, "search": "18 relaxations at neighbouring places, 17 NEBs and 19 saddles, some of which may be the same", "hops": [{"hop": "F moves to another place", "its_move_Å": 3.15, "its_metals": {"kept": "In", "lost": "GaZn", "gained": "Zn2"}, "from_its_site_at_the_start_and_the_end_Å": [0.3, 3.3], "an_O_ends_within_1_Å_of_where_it_was": false, "saddles_on_the_way": 2, "film's_change": {"furthest_move": "F by 3.15 Å", "move_over_0.5_Å": "1 F, 5 O, 1 Ga and 4 Zn", "bonds_broken": "2 In–O and 3 Zn–O", "bonds_made": "1 Ga–O and 3 Zn–O"}, "saddle": {"its_unstable_mode_moves_most": "F", "its_anions": [{"atom": "F", "its_metals_(and_how_many_O_each_has)": "Zn at 2.10 Å (3 O), In at 2.15 Å (4 O)", "Bader_charge_e": -0.8}], "atoms_within_3.5_Å_of_the_moving_F_xyz": "F 0.00 0.00 0.00; Zn -1.51 0.30 1.42; In 0.38 2.11 -0.17; Zn 2.43 -0.22 -1.05; O 1.66 1.44 -1.58; O -1.01 2.13 1.40; O -0.92 -2.66 -0.70; O -3.13 0.28 0.32; O -1.69 -1.30 2.38; Zn -2.85 0.28 -1.49; Ga 0.21 -2.49 -2.12; O 1.88 -1.72 -2.09", "imaginary_wavenumber_cm⁻¹": 67}, "end": {"it_is": "a fluoride ion", "its_anions": [{"atom": "F", "its_metals_(and_how_many_O_each_has)": "Zn at 2.10 Å (3 O), Zn at 2.15 Å (3 O), In at 2.25 Å (4 O)", "Bader_charge_e": -0.79}]}, "end_over_the_start_eV": {"r²SCAN": 0.81, "HSE06": 0.78, "DD-PBE0": 0.77, "HISS": 0.81, "HSE06, relaxed": 0.77}, "barrier_eV": {"r²SCAN": 1.01, "HSE06": 0.95, "DD-PBE0": 0.94, "HISS": 0.94, "HSE06, relaxed": 0.99}, "barrier's_range_across_methods": {"eV": 0.07, "percent_of_their_mean": 8}, "zero-point_change_eV": 0.05, "rates": {"100 °C": {"prefactor_THz": 0.14, "log10_of_the_rate_per_second": {"r²SCAN": -2.5, "HSE06": -1.7, "DD-PBE0": -1.6, "HISS": -1.6, "HSE06, relaxed": -2.2}, "range_in_decades": 1.0}, "250 °C": {"prefactor_THz": 0.17, "log10_of_the_rate_per_second": {"r²SCAN": 1.5, "HSE06": 2.1, "DD-PBE0": 2.2, "HISS": 2.2, "HSE06, relaxed": 1.7}, "range_in_decades": 0.7}, "400 °C": {"prefactor_THz": 0.19, "log10_of_the_rate_per_second": {"r²SCAN": 3.7, "HSE06": 4.1, "DD-PBE0": 4.2, "HISS": 4.2, "HSE06, relaxed": 3.9}, "range_in_decades": 0.5}}}], "barriers_of_the_other_hops_that_were_found,_in_r²SCAN_at_the_lower_cutoff_eV": [1.55, 2.05, 2.29, 2.43, 2.73, 2.77], "notes": ["r²SCAN's search also met a minimum 0.55 eV under the start, with the defect 3.0 Å away and 13 of the atoms moved by over 0.5 Å. That may be a gain of the film's own."]}], "note_on_the_runs": "A run of rough relaxations has up to four, with the time of all and the steps of the longest.", "run_times": ["rough r²SCAN relaxations of a search, in our DFT code, 5 runs (154 atoms): 409 to 1,880 s each on 4 vCPUs (AMD EPYC, Intel Xeon).", "rough r²SCAN bands, with their saddles and descents, in our DFT code, 17 runs (154 atoms): 290 to 5,572 s each on 4 vCPUs (AMD EPYC, Intel Xeon).", "r²SCAN saddle search and single point, in our DFT code (154 atoms): 767 s on 8 vCPUs (Intel Xeon).", "single points in HSE06, DD-PBE0, HISS, with the search for lower states, in our DFT code, 2 runs (154 atoms): 43 to 55 s each on one H100.", "HSE06 saddle search and single point, in our DFT code (154 atoms): 25 s on one H100.", "r²SCAN relaxation and single point, in our DFT code (154 atoms): 394 s on 8 vCPUs (Intel Xeon).", "HSE06 relaxation and single point, in our DFT code (154 atoms): 25 s on one H100.", "the whole cell's rough r²SCAN force constants, by finite differences, in our DFT code, 2 runs (154 atoms): 169 to 213 s each on one H100."]}